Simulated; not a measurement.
{"reaction": "MoCp(CO)(NO) + CH3CH2I → Mo(C2H5)CpI(CO)(NO)", "what": "Oxidative addition in the gas: the metal inserts into the C–I bond of CH3CH2I.", "abbreviations": {"Cp": "cyclopentadienyl, C5H5"}, "about": "One reaction of two uncharged molecules in the gas. The first is a precursor for atomic layer or chemical vapour deposition, a fragment of one or the product of its earlier exchanges, and the other a co-reactant, etchant, by-product or radical that it may meet. Such reactions run where doses overlap, and are only analogues of those on a surface. The reaction was listed by rule, so the same pair may react faster in another way, and its molecules may never have been made. Each is taken as a monomer, though some, such as BH3 and many of Al's, dimerise. Formulas show which atoms are joined, and no multiple bonds.", "method": {"program": "PySCF 2.15.1, in Gaussian basis sets with density fitting. Elements beyond Kr have scalar-relativistic core potentials, and lighter ones no relativity.", "search": "The learned potential OrbMol-v2 searched each molecule's shapes, conformers and spins. It sought the path from random guesses with the bonds half made, and by drawing the free molecules together, and followed each saddle down on both sides. Isomers of one complex are taken to interconvert freely.", "structures": "The lowest few forms of each molecule and the lowest path's saddles were relaxed in ωB97X-D3(BJ), in def2-TZVP with def2-SVP on C and H. So were that path's intermediates, and the reactants' complex and the deepest one where the potential binds them by over 34 kJ/mol, in one whole spin. That functional also gave the harmonic vibrations (by finite differences), the dipoles, the Mayer bond orders and the Hirshfeld charges, whose free atoms are spherical, spin-restricted Hartree–Fock ones. A structure that is marked as repeated is ωB97X-V's instead, as are its vibrations.", "energies": "Single points on those structures in def2-TZVPD, with no counterpoise correction. ωB97M-V is the main method, and each molecule has the spin that is lowest in it. Open shells are unrestricted, and so is a singlet saddle, pair's complex or molecule with a partly filled d shell, where ωB97X-D3(BJ) finds that lower. Those states were tested for stability only in that functional, from which the others start. The d⁰ molecules of Cr, Ru and Os were tested too, unless a doubt says otherwise, but are taken as open shells only where all four functionals prefer that by 8 kJ/mol or more, since exact exchange favours it. Other singlet molecules are restricted and untested. r²SCAN has no exact exchange, and usually puts barriers too low. Spin–orbit coupling is left out, but for the levels of free O, OH and halogen atoms, which are from separate first-order PBE0 runs in our DFT code.", "thermal_terms": "Ideal gases at 1 bar, of rigid rotors with unscaled harmonic vibrations, each in one conformer. The entropy of modes under about 100 cm⁻¹ is damped by Grimme's formula. All the methods share these terms.", "rates": "Transition-state theory from the free reactants over each saddle, with Eckart's tunnelling. That is in series with their meeting, as hard spheres 5 Å across, and with the products' parting, by detailed balance with such a meeting (or for a single product, with its falling apart at kT/h). They're forward rates, in the limit of high pressure, with any complex in a steady state. An error of 10 kJ/mol changes one eightfold at 300 °C. The shared entropies' error can be tenfold too, and isn't in the spread."}, "known_errors": ["Against measurements on small molecules, ωB97M-V missed three of our five marks. Its reaction enthalpies are off by 7 kJ/mol on average (8%) in 27 cases with no transition metal, which passed, and by 20 (24%) in 14 with one, which missed. Its 16 rates of abstraction are off threefold on average, which passed. Its 12 other rates are off twentyfold, and their changes between like cases by 106%, which missed. The worst are its only two of transition metals: Ti(NMe2)4 with NH3 is ten million times too slow, for no known reason, and Fe(CO)4 with H2, which changes spin, 20,000 times too fast. Its 20 activation energies are off by 7 kJ/mol (42%), which missed. In that order CCSD(T), which lacks that Ti case, is off by 6%, 16%, elevenfold, eightfold and 21%. Four more cases have no calculated rate. Nearly all the rates are of silanes and germanes, and none is of Mo, W, Ru, Rh or Ir, nor of an exchange between centres, a silylation, an addition to an oxo or a transfer of O.", "In 47 random cases with a rate, most of them small, a separate search from other random starts gave one over ten times higher in 1 (2%), by 300,000 times, and over ten times lower in 2.", "DFT refines only the potential's lowest saddle for a stage, unless that fails. "], "molecules": {"MoCp(CO)(NO)": {"repeated": "So it was repeated in ωB97X-V, which gave any structure and vibrations here. ", "spin": "singlet", "other_spins_over_it_kJ_mol": {"triplet": {"ωB97M-V": 16.7, "PW6B95-D3(BJ)": 25.8, "PBE0-D3(BJ)": 17.0, "r²SCAN-D4": 19.1}}, "charges_e": ["Mo +0.43"], "dipole_D": 4.11, "symmetry_number": 1}, "CH3CH2I": {"spin": "singlet", "reacting_bonds": ["C–I 2.13 Å, order 1.03"], "charges_e": ["C -0.08"], "dipole_D": 1.91, "symmetry_number": 1}, "Mo(C2H5)CpI(CO)(NO)": {"spin": "singlet", "reacting_bonds": ["Mo–C 2.25 Å, order 0.97", "Mo–I 2.76 Å, order 1.01"], "charges_e": ["Mo +0.44"], "dipole_D": 5.01, "symmetry_number": 1}}, "the_parted_bond_in_the_product": "C–I 4.74 Å, order 0.00", "reaction_enthalpy_at_298_K_kJ_mol": {"ωB97M-V": -160.4, "PW6B95-D3(BJ)": -159.4, "PBE0-D3(BJ)": -160.1, "r²SCAN-D4": -165.1, "range": "5.7 kJ/mol, 4% of their mean size", "signs": "agree"}, "of_which_zero_point_kJ_mol": 6.8, "reaction_entropy_at_298_K_J_mol_K": -190.0, "ωB97M-V_reaction_free_energy_at_1_bar_kJ_mol": {"100 °C": -89.1, "200 °C": -69.7, "300 °C": -50.6, "400 °C": -31.6}, "paths": [{"whole_spin": "singlet", "tries": 176, "path": "The lowest found. A lower one may exist.", "stages": [{"saddle_between": "the reactants' complex and the product, by descents on the potential, whose saddle is like this one", "imaginary_mode_cm-1": "476i", "enthalpy_over_the_free_reactants_at_298_K_kJ_mol": {"ωB97M-V": 12.0, "PW6B95-D3(BJ)": -6.1, "PBE0-D3(BJ)": -6.5, "r²SCAN-D4": -16.6, "range": "28.6 kJ/mol, 278% of their mean size", "signs": "differ"}, "of_which_zero_point_kJ_mol": 0.4, "entropy_at_298_K_J_mol_K": -185.5, "parting": ["C–I 2.49 Å, order 0.61"], "forming": ["Mo–C 2.79 Å, order 0.29", "Mo–I 2.79 Å, order 0.65"], "charge_on_the_first_reactants_atoms_e": -0.08, "structure_Å": "Mo 0.00 0.00 0.00; C 2.07 0.96 0.02; H 2.96 0.42 0.36; C 1.21 1.76 0.84; H 1.30 1.89 1.92; C 0.23 2.37 0.00; H -0.55 3.05 0.32; C 0.49 1.95 -1.33; H -0.10 2.21 -2.21; C 1.63 1.10 -1.33; H 2.06 0.62 -2.21; C 0.70 -1.80 -0.39; O 1.18 -2.82 -0.60; N -0.56 -0.61 1.57; O -0.90 -0.91 2.65; C -3.37 1.83 -0.66; H -4.06 1.47 -1.43; H -2.63 2.49 -1.15; H -3.93 2.44 0.07; C -2.70 0.71 0.09; H -3.34 -0.10 0.42; H -2.10 1.08 0.92; I -1.97 -0.66 -1.86"}], "lowest_complexes_found": [{"what": "the reactants' complex", "enthalpy_over_the_free_reactants_at_298_K_kJ_mol": {"ωB97M-V": -118.7, "PW6B95-D3(BJ)": -121.9, "PBE0-D3(BJ)": -128.4, "r²SCAN-D4": -125.8, "range": "9.7 kJ/mol, 8% of their mean size", "signs": "agree"}, "entropy_at_298_K_J_mol_K": -175.6, "parting": ["C–I 2.14 Å, order 0.98"], "forming": ["Mo–C 3.88 Å, order 0.00", "Mo–I 2.70 Å, order 0.64"], "charge_on_the_first_reactants_atoms_e": -0.21}]}], "rates": {"°C": [100, 200, 300, 400], "log10_rate_constant_cm3_per_molecule_and_s": {"ωB97M-V": [-17.8, -17.4, -17.1, -16.8], "PW6B95-D3(BJ)": [-15.4, -15.4, -15.5, -15.5], "PBE0-D3(BJ)": [-15.3, -15.4, -15.4, -15.4], "r²SCAN-D4": [-13.9, -14.3, -14.5, -14.6], "range": [3.9, 3.1, 2.6, 2.2]}, "ωB97M-V_log10_chance_per_collision": [-8.2, -7.8, -7.5, -7.3], "ωB97M-V_limited_at_300_°C_by": "a saddle", "ωB97M-V_tunnelling_factor_at_the_highest_saddle": [1.1, 1.1, 1.1, 1.0]}, "doubts": ["A single product has to lose its energy in collisions, so at a reactor's low pressure the rate can be far lower, or the product may fall apart in another way.", "Only side-on paths were sought, and none by attack on the carbon's back or by radicals.", "Some of these results are doubtful; see the notes after them."], "notes_on_the_results": {"doubts": ["The product's values are for its lowest isomer, whose new ligands are 141° apart. The path may end in a higher isomer that has them side by side, and no way between the two was sought."]}, "run_times": ["search over shapes, conformers and spins, with the learned potential OrbMol-v2, 3 runs (8 to 23 atoms): 19 to 240 s each on 4 vCPUs (AMD EPYC).", "ωB97X-D3(BJ) relaxations and vibrations, and single points in four functionals, in PySCF (15 atoms): 5,274 s on 8 vCPUs (AMD EPYC).", "ωB97X-D3(BJ) relaxations and vibrations, and single points in four functionals, in PySCF (8 atoms): 100 s on 4 vCPUs (AMD EPYC).", "ωB97X-D3(BJ) relaxations and vibrations, and single points in four functionals, in PySCF (23 atoms): 14,852 s on 16 vCPUs (AMD EPYC).", "search for a reaction's path, with the learned potential OrbMol-v2, 2 runs (23 atoms): 616 to 1,273 s each on 16 vCPUs (AMD EPYC, Intel Xeon).", "ωB97X-D3(BJ) saddle search and vibrations, and single points in four functionals, in PySCF (23 atoms): 2,953 s on 16 vCPUs (Intel Xeon).", "ωB97X-D3(BJ) relaxation of a complex, its vibrations, and single points in four functionals, in PySCF (23 atoms): 3,102 s on 16 vCPUs (AMD EPYC).", "ωB97X-V relaxations and vibrations, and single points in four functionals, in PySCF (15 atoms): 2,384 s on 32 vCPUs (AMD EPYC)."]}